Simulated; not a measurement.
{"formula": "SrPt4Sb6", "space_group": "C2/c", "property": "Bader charges", "method": {"name": "r²SCAN, with Bader's analysis of the density", "program": "our DFT code", "known_error": "In our tests on over 100 crystals, our DFT code's and VASP's mean charges of an element differed by 0.01 e in the median, and by about 0.3 e at most, in perchlorates, where our DFT code's match a calculation with all the electrons."}, "notes": ["Sites are numbered by element in the order of the structure's list, and are given only where an element's atoms differ by 0.05 e or more.", "A Bader charge is not an oxidation state: in a salt it's usually smaller, and in an alloy it also counts how the atoms share the space.", "Our own script averages the atoms' charges, and gives any maximum of the density on a bond between two like atoms of a non-metal or metalloid to those atoms.", "Electrons between the atoms, as in an electride, count as an atom's unless the density has a maximum there.", "The values leave out spin–orbit coupling.", "The remaining notes are on the crystal's structure and ground state.", "The ground state's band edges weren't searched for again with spin–orbit coupling, so its gap with that may be too wide. The ground state's two gaps alone don't show whether spin–orbit coupling has inverted the bands."], "caution": "The crystal's structure or ground state is in some doubt; see the notes after the results.", "values": {"mean_charges_e": {"Sr": 1.53, "Pt": -0.96, "Sb": 0.38}, "charges_of_unlike_sites_e": {"Pt1": -0.98, "Pt2": -0.89, "Pt3": -0.98}, "mean_basin_volumes_Å3": {"Sr": 20.3, "Pt": 26.5, "Sb": 24.0}}, "structure": {"cell": {"a": 9.281, "b": 8.968, "c": 12.986, "beta": 91.42}, "sites": [["Sr", "4e", 0, 0.0883, 0.25], ["Pt", "4a", 0, 0, 0], ["Pt", "4b", 0, 0.5, 0], ["Pt", "8f", 0.2174, 0.213, 0.7506], ["Sb", "8f", 0.1226, 0.2455, 0.9402], ["Sb", "8f", 0.124, 0.4828, 0.6881], ["Sb", "8f", 0.2473, 0.3794, 0.439]], "relaxed_in": "r²SCAN", "starting_structure": "a guess, made by putting other elements into another crystal's structure, and relaxing or resizing it with learned potentials"}, "ground_state": {"method": "r²SCAN", "program": "our DFT code", "energy_above_hull_meV_per_atom": 0, "magnetic_order": "none"}, "notes_on_the_results": {"notes": ["The remaining notes are on the crystal's structure and ground state.", "The ground state's bands, in r²SCAN, touch or overlap only slightly, and that functional can close a real gap."]}, "run_times": {"this_property": ["Our DFT code, r²SCAN single point with Bader charges (22 atoms, 72 k-points): 34 s on 16 vCPUs (Intel Xeon)."]}}